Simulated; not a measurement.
{"formula": "Fr2TlAuCl6", "space_group": "Fm-3m", "property": "relaxed structure and formation energy", "method": {"name": "r²SCAN+rVV10", "program": "our DFT code", "known_error": "On compounds with a large volume per atom in our tests, it missed measured formation enthalpies by 0.06 eV per atom and volumes by 1.7% on average."}, "notes": ["A learned potential took the relaxation's first steps, and DFT finished it. No distortion of lower symmetry was looked for, except any that an order of spins or orbitals brings, so the crystal may be unstable against one.", "The values with spin–orbit coupling rest on a further run, with no atom moved. All the others leave it out. In our tests on six compounds, our DFT code and VASP differed by 0.01 eV per atom on average in the coupling's effect on the formation energy.", "The hull is built from a list of measured and predicted phases of these elements, in the same method. Most of those were relaxed by a learned potential and then loosely by DFT, which in a few left the potential's cell as it was.", "The states at the Fermi level are averaged over about 0.1 eV.", "Our list of phases has no other structure of this formula, so none was compared.", "Nearly all the compounds of Fr from which the hull is built are copies of like elements' compounds, so a missing competing phase is likelier than usual.", "Francium has no stable isotope, so this crystal is radioactive."], "caution": "Some of these results are doubtful; see the notes after them.", "values": {"formation_energy_eV_per_atom": -1.412, "energy_above_hull_meV_per_atom": 49, "band_gap_eV": 0.0, "states_at_fermi_level_per_eV_per_atom": 0.27, "unenhanced_sommerfeld_coefficient_mJ_per_K2_per_mol_of_atoms": 0.65, "density_g_per_cm3": 5.95, "volume_Å3_per_atom": 29.56, "magnetic_order": "none", "formation_energy_with_spin_orbit_eV_per_atom": -1.397, "band_gap_with_spin_orbit_eV": 0.0, "states_at_fermi_level_with_spin_orbit_per_eV_per_atom": 0.28, "dimensions_of_bonding": 3, "is_polar": false, "nearest_neighbours_Å": {"Au–Cl": 2.59, "Tl–Cl": 2.7, "Fr–Cl": 3.74}, "neighbours": {"Fr": "12 Cl at 3.74 Å [FrCl₁₂ cuboctahedron]", "Tl": "6 Cl at 2.70 Å [TlCl₆ octahedron]", "Au": "6 Cl at 2.59 Å [AuCl₆ octahedron]", "Cl": "1 Au at 2.59 Å, 1 Tl at 2.70 Å (Au–Cl–Tl 180°) and 4 Fr at 3.74 Å"}, "lowest_mixture_of_other_formulas": [{"formula": "Fr3Tl2Cl9", "space_group": "R-3c", "share_of_atoms": 0.7, "formation_energy_eV_per_atom": -1.622, "structure_is_by_analogy": true}, {"formula": "FrAuCl3", "space_group": "I4/mmm", "share_of_atoms": 0.25, "formation_energy_eV_per_atom": -1.301, "structure_is_by_analogy": true}, {"formula": "Au", "share_of_atoms": 0.05}], "energy_above_that_mixture_meV_per_atom": 49}, "structure": {"cell": {"a": 10.574}, "sites": [["Fr", "8c", 0.25, 0.25, 0.25], ["Tl", "4a", 0, 0, 0], ["Au", "4b", 0.5, 0.5, 0.5], ["Cl", "24e", 0.2549, 0, 0]], "relaxed_in": "r²SCAN+rVV10", "before_relaxation": {"source": "a guess, made by putting other elements into another crystal's structure, with its cell estimated from like compounds, by learned potentials and a fit to DFT's volumes", "space_group": "Fm-3m", "cell": {"a": 10.777}, "sites": [["Fr", "8c", 0.25, 0.25, 0.25], ["Tl", "4a", 0, 0, 0], ["Au", "4b", 0.5, 0.5, 0.5], ["Cl", "24e", 0.2572, 0, 0]]}}, "notes_on_the_results": {"notes": ["Through its 6 Cl, Tl shares corners with 6 Au. Through its 6 Cl, Au shares corners with 6 Tl. That count leaves out Fr.", "The formation energy is relative to bcc Fr (a calculated form, as the solid has never been made), hcp Tl, fcc Au and Cl₂ molecules.", "The relaxed crystal is itself among the listed phases, one built by analogy with a form of Cs₂TlAuCl₆.", "No lower state came from starting with parallel or opposed spins.", "It has no gap, as the valence and conduction bands overlap, by at least 0.44 eV.", "With spin–orbit coupling it has no gap, as the valence and conduction bands overlap by at least 0.40 eV. Without it there is none, as they overlap by at least 0.44 eV. The two overlaps come from different k-points, so a change in them needn't all be the coupling's.", "In our runs, under 1% of the halogen-rich crystals that began from a measured structure were metals without moments. So the real crystal may distort, split its valences or take moments, and have a gap, though HSE06 seldom opened one in such a metal's own structure."]}, "run_times": {"relaxation_and_ground_state": ["The learned potential PET-MAD, first guess at the structure, which DFT may not use (10 atoms): 9 s on 4 vCPUs (AMD EPYC).", "Our DFT code, r²SCAN+rVV10 single point, 6 runs (10 atoms): from 21 s (4×4×4 k-mesh, light settings) to 71 s (3×3×3 k-mesh, spin-polarised) on 4 vCPUs (Intel Xeon), summing to 4.9 min.", "Our DFT code, r²SCAN+rVV10 single point, 2 runs (20 atoms, 32 k-points, spin-polarised, light settings): 24 to 29 s each on 16 vCPUs (Intel Xeon).", "Our DFT code, r²SCAN+rVV10 relaxation (10 atoms, 5×5×5 k-mesh, 3 steps): 8 s on 16 vCPUs (AMD EPYC).", "Our DFT code, r²SCAN+rVV10 single point with band energies, 2 runs (10 atoms, 6×6×6 k-mesh): 11 s (bands at 47 k-points) and 24 s (bands at 109 k-points) on 16 vCPUs (Intel Xeon).", "Our DFT code, r²SCAN+rVV10 single point with band energies, 2 runs (10 atoms, 6×6×6 k-mesh): 33 s (bands at 15 k-points) and 36 s (bands at 7 k-points) on 4 vCPUs (Intel Xeon).", "Our DFT code, r²SCAN+rVV10 single point with density of states (10 atoms, 4×4×4 k-mesh, 8×8×8 k-mesh for the density of states): 36 s on 4 vCPUs (Intel Xeon).", "Our DFT code, r²SCAN+rVV10+SOC single point with density of states (10 atoms, 4×4×4 k-mesh, 8×8×8 k-mesh for the density of states): 87 s on 16 vCPUs (Intel Xeon).", "Our DFT code, r²SCAN+rVV10+SOC single point with band energies (10 atoms, 4×4×4 k-mesh, bands at 8 k-points): 28 s on 16 vCPUs (AMD EPYC).", "Together these used 84 vCPU-minutes."]}}